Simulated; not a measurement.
{"series": "Light impurities in θ-TaN, at Ta vacancies", "what_changes": "the guest", "about": "These values are gathered from the members' own records, and the series may have further members that aren't given here. A pair of members is compared in the methods that have both. The methods disagree on it if two put it in opposite orders, each by more than any stated margin, and it's otherwise too close to tell if one is within that margin. Signs are counted likewise. A percentage is null where the mean size is within the margin. Agreement between methods doesn't show that they're right.", "quantities": [{"quantity": "the static solution energy from the guest's element, with the removed atom going to its own pure element, in eV", "methods_and_checks": ["Calculated in VASP, in an ideal crystal, at r²SCAN's structures, which began from learned potentials' searches. The other methods are single points. We found no sound measurement for this sort of guest and host, so these values are unchecked."], "members": [{"member": "H", "note": "The guest's element is taken as H₂ gas.", "r²SCAN": 3.28, "r²SCAN+rVV10": 3.44, "PBEsol": 3.29, "RPBE": 2.87}, {"member": "He", "note": "The guest's element is taken as He gas.", "r²SCAN": 4.73, "r²SCAN+rVV10": 4.88, "PBEsol": 4.72, "RPBE": 4.28}, {"member": "B", "note": "The guest's element is taken as α-rhombohedral B.", "r²SCAN": 5.12, "r²SCAN+rVV10": 5.27, "PBEsol": 5.05, "RPBE": 4.58}, {"member": "C", "note": "The guest's element is taken as diamond, which is not its standard state. That vacancy isn't a plain one: with the guest a host atom leaves its site.", "r²SCAN": 6.67, "r²SCAN+rVV10": 6.85, "PBEsol": 6.62, "RPBE": 5.83}, {"member": "O", "note": "The guest's element is taken as O₂ gas.", "r²SCAN": 2.68, "r²SCAN+rVV10": 2.78, "PBEsol": 2.82, "RPBE": 2.47}, {"member": "F", "note": "The guest's element is taken as F₂ gas.", "r²SCAN": 1.09, "r²SCAN+rVV10": 1.18, "PBEsol": 1.45, "RPBE": 1.16}, {"member": "P", "note": "The guest's element is taken as P₂ gas, which is not its standard state. Its own record lists a doubt.", "r²SCAN": 4.39, "r²SCAN+rVV10": 4.25, "PBEsol": 3.64, "RPBE": 4.05}, {"member": "S", "note": "The guest's element is taken as S₂ gas, which is not its standard state. Its own record lists a doubt.", "r²SCAN": 5.87, "r²SCAN+rVV10": 5.74, "PBEsol": 5.08, "RPBE": 5.43}, {"member": "Cl", "note": "The guest's element is taken as Cl₂ gas. Its own record lists a doubt.", "r²SCAN": 7.09, "r²SCAN+rVV10": 7.0, "PBEsol": 6.61, "RPBE": 6.74}, {"member": "Ar", "note": "The guest's element is taken as Ar gas. Its own record lists a doubt.", "r²SCAN": 10.55, "r²SCAN+rVV10": 10.49, "PBEsol": 10.07, "RPBE": 10.19}, {"member": "Br", "note": "The guest's element is taken as Br₂ gas, which is not its standard state. Its own record lists a doubt.", "r²SCAN": 8.16, "r²SCAN+rVV10": 8.03, "PBEsol": 7.36, "RPBE": 7.68}, {"member": "I", "note": "The guest's element is taken as I₂ gas, which is not its standard state. Its own record lists a doubt.", "r²SCAN": 9.29, "r²SCAN+rVV10": 9.07, "PBEsol": 8.15, "RPBE": 8.66}], "agreement": {"margin": 0.03, "all methods": {"on_each_member's_sign": {"agree": 12, "disagree": 0}, "on_each_pair's_order": {"agree": 64, "disagree": 0, "too_close_to_tell": 2}}, "r²SCAN+rVV10 against r²SCAN": {"on_each_member's_sign": {"agree": 12, "disagree": 0}, "on_each_pair's_order": {"agree": 66, "disagree": 0}, "mean_difference": 0.005, "mean_absolute_difference_as_percent_of_the_mean_size": 2.3, "mean_absolute_difference_in_changes_between_members_as_percent_of_their_mean_size": 5.1}, "PBEsol against r²SCAN": {"on_each_member's_sign": {"agree": 12, "disagree": 0}, "on_each_pair's_order": {"agree": 64, "disagree": 0, "too_close_to_tell": 2}, "mean_difference": -0.338, "mean_absolute_difference_as_percent_of_the_mean_size": 7.4, "mean_absolute_difference_in_changes_between_members_as_percent_of_their_mean_size": 16.5}, "RPBE against r²SCAN": {"on_each_member's_sign": {"agree": 12, "disagree": 0}, "on_each_pair's_order": {"agree": 66, "disagree": 0}, "mean_difference": -0.415, "mean_absolute_difference_as_percent_of_the_mean_size": 7.4, "mean_absolute_difference_in_changes_between_members_as_percent_of_their_mean_size": 7.4}}}, {"quantity": "the static binding energy of an interstitial guest to the vacancy, positive where they attract, in eV", "methods_and_checks": ["Calculated in VASP, in an ideal crystal, at r²SCAN's structures, which began from learned potentials' searches. The other methods are single points. We found no sound measurement for this sort of guest and host, so these values are unchecked."], "members": [{"member": "H", "r²SCAN": 1.29, "r²SCAN+rVV10": 1.32, "PBEsol": 1.24, "RPBE": 1.24}, {"member": "He", "r²SCAN": 4.08, "r²SCAN+rVV10": 4.12, "PBEsol": 3.92, "RPBE": 3.91}, {"member": "B", "r²SCAN": 4.09, "r²SCAN+rVV10": 4.19, "PBEsol": 3.72, "RPBE": 3.48}, {"member": "C", "note": "That vacancy isn't a plain one: with the guest a host atom leaves its site.", "r²SCAN": 2.91, "r²SCAN+rVV10": 3.06, "PBEsol": 2.8, "RPBE": 2.62}, {"member": "O", "r²SCAN": 1.08, "r²SCAN+rVV10": 1.13, "PBEsol": 1.22, "RPBE": 1.16}, {"member": "F", "r²SCAN": 3.44, "r²SCAN+rVV10": 3.5, "PBEsol": 3.53, "RPBE": 3.41}, {"member": "P", "note": "Its own record lists a doubt.", "r²SCAN": 5.58, "r²SCAN+rVV10": 5.85, "PBEsol": 6.11, "RPBE": 5.02}, {"member": "S", "note": "Its own record lists a doubt.", "r²SCAN": 3.94, "r²SCAN+rVV10": 4.18, "PBEsol": 4.49, "RPBE": 3.62}, {"member": "Cl", "note": "Its own record lists a doubt.", "r²SCAN": 5.71, "r²SCAN+rVV10": 5.91, "PBEsol": 5.99, "RPBE": 5.41}, {"member": "Ar", "note": "Its own record lists a doubt.", "r²SCAN": 10.19, "r²SCAN+rVV10": 10.37, "PBEsol": 10.1, "RPBE": 9.73}, {"member": "Br", "note": "Its own record lists a doubt.", "r²SCAN": 7.28, "r²SCAN+rVV10": 7.54, "PBEsol": 7.71, "RPBE": 6.92}, {"member": "I", "note": "Its own record lists a doubt.", "r²SCAN": 10.45, "r²SCAN+rVV10": 10.78, "PBEsol": 10.91, "RPBE": 9.78}], "agreement": {"margin": 0.03, "all methods": {"on_each_member's_sign": {"agree": 12, "disagree": 0}, "on_each_pair's_order": {"agree": 61, "disagree": 4, "too_close_to_tell": 1}}, "r²SCAN+rVV10 against r²SCAN": {"on_each_member's_sign": {"agree": 12, "disagree": 0}, "on_each_pair's_order": {"agree": 63, "disagree": 1, "too_close_to_tell": 2}, "mean_difference": 0.159, "mean_absolute_difference_as_percent_of_the_mean_size": 3.2, "mean_absolute_difference_in_changes_between_members_as_percent_of_their_mean_size": 3.5}, "PBEsol against r²SCAN": {"on_each_member's_sign": {"agree": 12, "disagree": 0}, "on_each_pair's_order": {"agree": 61, "disagree": 3, "too_close_to_tell": 2}, "mean_difference": 0.142, "mean_absolute_difference_as_percent_of_the_mean_size": 5.4, "mean_absolute_difference_in_changes_between_members_as_percent_of_their_mean_size": 10.4}, "RPBE against r²SCAN": {"on_each_member's_sign": {"agree": 12, "disagree": 0}, "on_each_pair's_order": {"agree": 64, "disagree": 1, "too_close_to_tell": 1}, "mean_difference": -0.312, "mean_absolute_difference_as_percent_of_the_mean_size": 6.5, "mean_absolute_difference_in_changes_between_members_as_percent_of_their_mean_size": 8.1}}}]}